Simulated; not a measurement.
{"film": "amorphous InGaZnO₄", "defect": "two H in an oxygen vacancy", "series": "Pairs of H in oxygen vacancies in amorphous InGaZnO₄, from site to site", "method": "Plane-wave PAW DFT in our DFT code, at the one k-point (¼, ¼, ¼) and at the film's own fixed lattice. r²SCAN found the structures, with the middle of a smooth cutoff at 330 eV in the searches and then at 540 eV. HSE06, DD-PBE0 and HISS are single points at those structures, at 510 eV. DD-PBE0 has 1/ε∞ = 0.276 of exact exchange, by the film's calculated ε∞, and HISS is a double range-separated hybrid. An even number of electrons was relaxed without spin, and then tested for a lower magnetic state in r²SCAN, but in the hybrids only at saddles with a narrow gap. \"HSE06, relaxed\" is no single point, but has each structure converged again in HSE06. At each charge DFT relaxed starting structures about the site, and for a full shell that stayed there a learned potential proposed more. The lowest form at the site was taken, which needn't be the lowest in the cell. Where hops were searched, it then settled, step by step, into any lower minimum that it reaches with its electrons kept, either over less than 0.2 eV or, if that minimum is no hop away, by a way no higher than its lowest hop. Values are for the settled form unless they say otherwise. At charge 0 only forms with both H on metals were searched, and others may lie lower. At +2, which was searched less widely, the pair is H₂, or one H on metal with a hydroxyl near it. A hop moves an O or H by over 1.5 Å to another site, or changes what an H is bonded to. It keeps any trapped electrons at every minimum and saddle on its way, and in r²SCAN has a barrier back of at least 0.15 eV. Its barrier is r²SCAN's highest saddle over the start, with no zero-point energy or correction for images. Where it has several, those within 0.1 eV of that one were tested too, and some lower ones, as where its prefactor is large. Its rate adds the waiting time over any of them that lengthens the wait by a quarter or more in some method. An untested one may still be the slowest. A rate is along that one way, and counts no time in any minimum but the start. A hop's end may fall further. A single hop may be undone, so these aren't the activation energies of diffusion. Climbing-image nudged elastic bands (NEBs) ran towards the likeliest neighbouring minima. A saddle was sought at each hump, and any that converged was relaxed down both sides, until saddles, or NEBs with no hump, joined the two ends, or a few rounds had run. The lowest hops found are given, with each sort of end in turn. Rates are from harmonic transition-state theory with quantum modes and no thermal expansion, times Skodje and Truhlar's tunnelling factor for a parabolic barrier. A prefactor is one saddle's rate divided by exp(−barrier/kT), so it includes the zero-point energy, which the barrier leaves out. Every method's rate has r²SCAN's prefactor, in which any other mode within 15 cm⁻¹ of zero counts as 15. The modes are the whole cell's, at the lower cutoff. Structures and charges are r²SCAN's. In, Ga and Zn count as bonded to O within 2.65, 2.35 and 2.5 Å, and to H within 2.45, 2.2 and 2.25. A bond to O is broken or made if it passes that by 0.15 Å on both sides. Coordinates are in Å from the O, the vacant site, the H or the middle of two H.", "film's_making": "The film is modelled by 8 cubic, periodic and stoichiometric cells of 168 atoms, with no surface and no hydrogen of their own. A learned potential cooled each from a melt, at 10 K/ps from 1,900 to 700 K, at no pressure. r²SCAN relaxed the cells to zero pressure, though a cube keeps a shear stress of about 1 GPa, and aged them: it put a vacancy (neutral, and +2) or a proton at each O, or a hydride beside each metal atom, relaxed, undid that and relaxed again, and kept any form that was over 0.04 eV lower with no O–O or metal–metal bond. A wider search can still find lower ones. A sputtered or ALD film isn't made so, and its structure may differ.", "known_errors": "At 34 sites r²SCAN's search was repeated with twice the effort and another seed. Of their 50 lowest barriers, 37 stayed within 0.05 eV. The rest moved by a median of 24%, and three several-fold, mostly as the defect began in another form. At the full cutoff and with opposite finite differences, 12 hops' r²SCAN prefactors moved by 0.08 of a decade (root mean square; 20%), but the harmonic approximation itself wasn't tested. Converged again in cells eight times as large, in r²SCAN at the lower cutoff, 61 barriers moved by 0.10 eV (root mean square; 12% of their mean), and most where the defect rearranges the film widely. Nine more had saddles whose filled level lay over r²SCAN's conduction edge or within 0.3 eV of it, and at least four of those ionised. Even with their electrons kept at the defect, the nine fell by 25% on average (17% in HSE06 at those structures), and two by over 75%. At the same structures, 31 r²SCAN barriers differed in VASP by 0.05 eV (root mean square; 6%). Against the RPA at the same structures, 36 barriers of defects with H were on average 12% lower in r²SCAN, and 7 to 8% in HSE06 and DD-PBE0, while HISS's scattered by 12%. For 24 of bare vacancies, the root mean square difference was 5% in HSE06 and DD-PBE0, 10% in r²SCAN and 14% in HISS.", "lab_check": "We found no measured barrier or rate that is known to be this defect's, so these values are unchecked. Models of films' anneals and transistors' drift that were built on like calculations have missed their tests against measurements.", "cell": {"atoms": "In24 Ga24 Zn24 O96", "side_Å": 12.93, "film's_density_g/cm³": 5.84}, "site": "cell 1, site 81 (InGa2), an O that was chosen at random, apart from its cell's others", "charges": [{"charge": "0", "start": {"vacant_O_site_in_the_perfect_film": {"its_metals_(and_how_many_O_each_has)": "Ga at 1.89 Å (5 O), Ga at 1.89 Å (5 O), In at 2.20 Å (6 O)", "Bader_charge_e": -1.3, "electron's_potential_energy_over_the_mean_at_O_eV": 0.07}, "hydrogen_is": "two H on metals", "hydrogen": [{"nearest_O_Å": 2.445, "its_metals": "Ga at 1.59 Å (3 O), Ga at 1.82 Å (4 O)", "other_H_Å": 2.21, "Bader_charge_e": -0.45}, {"nearest_O_Å": 2.495, "its_metals": "In at 1.72 Å (4 O), Zn at 1.84 Å (5 O)", "other_H_Å": 2.21, "Bader_charge_e": -0.37}]}, "search": "151 relaxations at neighbouring places, 42 NEBs and 42 saddles", "ionising": "It can give electrons to the conduction band, as it becomes one H on metal and a hydroxyl. In r²SCAN the lowest such way found has its top 0.90 eV over the start. That is only an upper bound, and has no rate, since the band lies well over its true edge at this k-point.", "hops": [{"hop": "from two H on metals to one H on metal and a hydroxyl", "saddles_on_the_way": 3, "H_moves_Å": [0.53, 2.61], "film's_change": {"furthest_move": "Zn by 0.92 Å", "move_over_0.5_Å": "1 Zn and 3 O", "bonds_broken": "1 In–O, 1 Ga–O and 3 Zn–O", "bonds_made": "2 In–O and 1 Zn–O"}, "saddle": {"its_unstable_mode_moves_most": "H", "hydrogen": [{"nearest_O_Å": 2.505, "its_metals": "Ga at 1.58 Å (3 O), In at 2.44 Å (4 O)", "other_H_Å": 3.438, "Bader_charge_e": -0.43}, {"nearest_O_Å": 1.491, "its_metals": "In at 1.79 Å (4 O)", "other_H_Å": 3.438, "Bader_charge_e": -0.01}], "atoms_within_3.5_Å_of_the_moving_H_xyz": "H 0.00 0.00 0.00; O 0.91 -0.12 -1.17; In -0.27 0.26 1.75; Ga 0.90 -1.94 -1.13; Zn 1.96 1.68 0.18; O -0.87 -2.50 -0.89; O 0.48 2.44 1.46; In 0.32 1.25 -2.62; O -2.13 2.00 -0.09; O 0.90 2.67 -1.23; O 1.55 -0.95 2.51; O -1.64 0.21 -2.71; O -1.06 -1.94 2.28; O 1.87 -2.64 0.30; Zn -2.88 0.82 -1.30; Zn -2.55 -2.05 0.93; O 3.39 0.32 0.31; H -2.66 0.57 2.10; O -3.24 -1.09 -0.65", "imaginary_wavenumber_cm⁻¹": 745}, "end": {"hydrogen_is": "one H on metal and a hydroxyl", "hydrogen": [{"nearest_O_Å": 2.479, "its_metals": "Ga at 1.56 Å (3 O)", "other_H_Å": 4.009, "Bader_charge_e": -0.43}, {"nearest_O_Å": 0.992, "next_O_Å": 2.8, "between_those_O_Å": 2.85, "nearest_O's_metals": "Ga at 1.90 Å (4 O), In at 2.16 Å (5 O)", "other_H_Å": 4.009, "Bader_charge_e": 0.49}], "trapped_electrons": {"of_the_highest_filled_level": "In with 4 O has 22% (and gains 0.81 e)"}}, "end_over_the_start_eV": {"r²SCAN": -0.08, "HSE06": -0.04, "DD-PBE0": 0.05, "HISS": 0.34, "HSE06, relaxed": -0.09}, "barrier_eV": {"r²SCAN": 0.53, "HSE06": 0.58, "DD-PBE0": 0.63, "HISS": 0.84, "HSE06, relaxed": 0.58}, "barrier's_range_across_methods": {"eV": 0.31, "percent_of_their_mean": 48}, "zero-point_change_eV": -0.09, "rates": {"100 °C": {"prefactor_THz": 170.0, "log10_of_the_rate_per_second": {"r²SCAN": 7.0, "HSE06": 6.4, "DD-PBE0": 5.7, "HISS": 2.9, "HSE06, relaxed": 6.4}, "range_in_decades": 4.1, "H's_rate_over_D's": 2.4}, "250 °C": {"prefactor_THz": 79.0, "log10_of_the_rate_per_second": {"r²SCAN": 8.8, "HSE06": 8.3, "DD-PBE0": 7.8, "HISS": 5.8, "HSE06, relaxed": 8.3}, "range_in_decades": 3.0, "H's_rate_over_D's": 1.8}, "400 °C": {"prefactor_THz": 55.0, "log10_of_the_rate_per_second": {"r²SCAN": 9.8, "HSE06": 9.4, "DD-PBE0": 9.0, "HISS": 7.5, "HSE06, relaxed": 9.4}, "range_in_decades": 2.3, "H's_rate_over_D's": 1.6}}, "notes": ["At the end, in r²SCAN and HSE06, the highest filled level lies over the conduction edge or within 0.3 eV of it, so in a larger cell the band may take its electrons."]}, {"hop": "H moves among the metals", "saddles_on_the_way": 4, "at_the_highest": "a rearrangement on the way", "H_moves_Å": [0.82, 3.76], "film's_change": {"furthest_move": "O by 1.22 Å", "move_over_0.5_Å": "5 O and 3 Zn", "bonds_broken": "1 In–O, 1 Ga–O and 4 Zn–O", "bonds_made": "3 In–O, 1 Ga–O and 3 Zn–O"}, "saddle": {"its_unstable_mode_moves_most": "O", "hydrogen": [{"nearest_O_Å": 2.356, "its_metals": "Ga at 1.62 Å (4 O), Ga at 2.02 Å (4 O)", "other_H_Å": 2.576, "Bader_charge_e": -0.48}, {"nearest_O_Å": 2.397, "its_metals": "Ga at 1.72 Å (4 O), In at 2.11 Å (5 O)", "other_H_Å": 2.576, "Bader_charge_e": -0.48}], "moving_O's_metals": "Ga at 1.98 Å (4 O), In at 2.06 Å (6 O), Ga at 2.09 Å (4 O)", "atoms_within_3.5_Å_of_the_moving_O_xyz": "O 0.00 0.00 0.00; Ga 0.38 -1.94 -0.07; In -1.55 1.33 0.30; Ga 1.25 0.39 -1.63; H 2.30 0.59 -0.29; H 1.38 -1.59 -1.29; Zn 0.57 0.30 2.53; O -1.30 -2.34 0.62; O -0.34 0.74 -2.65; O 0.41 2.07 1.85; In 1.71 2.58 0.10; Ga -1.89 -0.22 -2.46; O -0.51 3.12 -0.59; O -2.92 0.69 -1.18; O 1.57 -2.44 1.41; O -1.51 -2.00 -2.07; Ga -1.94 -1.55 2.15; O -2.89 -0.07 1.56; O -0.39 -1.23 3.02", "imaginary_wavenumber_cm⁻¹": 91}, "end": {"hydrogen_is": "two H on metals", "hydrogen": [{"nearest_O_Å": 2.436, "its_metals": "Ga at 1.64 Å (4 O), In at 2.24 Å (6 O)", "other_H_Å": 2.542, "Bader_charge_e": -0.47}, {"nearest_O_Å": 2.353, "its_metals": "In at 1.84 Å (5 O), Ga at 1.95 Å (4 O)", "other_H_Å": 2.542, "Bader_charge_e": -0.44}]}, "end_over_the_start_eV": {"r²SCAN": 0.65, "HSE06": 0.8, "DD-PBE0": 0.83, "HISS": 1.07}, "barrier_eV": {"r²SCAN": 0.9, "HSE06": 1.03, "DD-PBE0": 1.05, "HISS": 1.22, "HSE06, relaxed": 1.03}, "barrier's_range_across_methods": {"eV": 0.32, "percent_of_their_mean": 31}, "zero-point_change_eV": -0.07, "rates": {"100 °C": {"prefactor_THz": 140.0, "log10_of_the_rate_per_second": {"r²SCAN": 2.0, "HSE06": 0.2, "DD-PBE0": -0.1, "HISS": -2.3, "HSE06, relaxed": 0.2}, "range_in_decades": 4.4, "H's_rate_over_D's": 1.1}, "250 °C": {"prefactor_THz": 99.0, "log10_of_the_rate_per_second": {"r²SCAN": 5.4, "HSE06": 4.1, "DD-PBE0": 3.9, "HISS": 2.2, "HSE06, relaxed": 4.1}, "range_in_decades": 3.1, "H's_rate_over_D's": 1.1}, "400 °C": {"prefactor_THz": 83.0, "log10_of_the_rate_per_second": {"r²SCAN": 7.2, "HSE06": 6.2, "DD-PBE0": 6.0, "HISS": 4.8, "HSE06, relaxed": 6.2}, "range_in_decades": 2.4, "H's_rate_over_D's": 1.1}}, "notes": ["At the end, relaxing in HSE06 led to another structure, with a move of 0.6 Å, so that has no value."]}, {"hop": "from two H on metals to H₂", "saddles_on_the_way": 4, "H_moves_Å": [2.03, 1.45], "film's_change": {"furthest_move": "O by 1.17 Å", "move_over_0.5_Å": "3 O and 2 Zn", "bonds_broken": "3 Ga–O and 3 Zn–O", "bonds_made": "1 In–O and 2 Zn–O"}, "saddle": {"its_unstable_mode_moves_most": "H", "hydrogen": [{"nearest_O_Å": 2.582, "its_metals": "Ga at 1.92 Å (3 O), Ga at 2.02 Å (4 O)", "other_H_Å": 0.946, "Bader_charge_e": -0.09}, {"nearest_O_Å": 2.439, "its_metals": "In at 1.84 Å (5 O)", "other_H_Å": 0.946, "Bader_charge_e": -0.27}], "atoms_within_3.5_Å_of_the_moving_H_xyz": "H 0.00 0.00 0.00; H 0.72 -0.33 -0.52; Ga -0.76 1.72 -0.37; Ga -1.38 -0.23 1.46; In 2.47 -0.33 0.04; O 0.20 1.65 -1.98; Zn 0.00 -2.61 -0.74; O -1.28 -2.25 0.81; O -0.78 -1.61 -2.22; O 1.58 -2.39 0.48; O -0.27 -0.93 2.90; Zn -0.49 0.31 -3.03; O 0.26 3.17 0.09; O -1.64 1.84 2.05; O 2.52 0.31 2.16; Zn 0.43 -2.57 2.09; O 2.97 1.76 -0.18", "imaginary_wavenumber_cm⁻¹": 427}, "end": {"hydrogen_is": "H₂", "hydrogen": [{"nearest_O_Å": 2.316, "its_metals": "In at 2.19 Å (5 O)", "other_H_Å": 0.757, "Bader_charge_e": -0.07}, {"nearest_O_Å": 2.022, "its_metals": "In at 2.13 Å (5 O)", "other_H_Å": 0.757, "Bader_charge_e": 0.05}], "trapped_electrons": {"of_the_highest_filled_level": "Ga with 3 O has 17% (and gains 0.66 e), Ga with 3 O has 14% (and gains 0.57 e)", "closest_of_those_metals": "Ga–Ga at 2.57 Å, against 2.99 in the perfect film"}}, "end_over_the_start_eV": {"r²SCAN": 0.88, "HSE06": 0.89, "DD-PBE0": 0.9, "HISS": 0.95, "HSE06, relaxed": 0.89}, "barrier_eV": {"r²SCAN": 1.21, "HSE06": 1.26, "DD-PBE0": 1.28, "HISS": 1.36, "HSE06, relaxed": 1.27}, "barrier's_range_across_methods": {"eV": 0.15, "percent_of_their_mean": 12}, "zero-point_change_eV": -0.05, "rates": {"100 °C": {"prefactor_THz": 89.0, "log10_of_the_rate_per_second": {"r²SCAN": -2.4, "HSE06": -3.1, "DD-PBE0": -3.4, "HISS": -4.5, "HSE06, relaxed": -3.2}, "range_in_decades": 2.1, "H's_rate_over_D's": 1.6}, "250 °C": {"prefactor_THz": 69.0, "log10_of_the_rate_per_second": {"r²SCAN": 2.2, "HSE06": 1.7, "DD-PBE0": 1.5, "HISS": 0.7, "HSE06, relaxed": 1.6}, "range_in_decades": 1.5, "H's_rate_over_D's": 1.4}, "400 °C": {"prefactor_THz": 60.0, "log10_of_the_rate_per_second": {"r²SCAN": 4.7, "HSE06": 4.4, "DD-PBE0": 4.2, "HISS": 3.6, "HSE06, relaxed": 4.3}, "range_in_decades": 1.1, "H's_rate_over_D's": 1.4}}}], "notes": ["It also shifts to and from a neighbouring place, over less than 0.2 eV and with too low a barrier back to count as a hop."]}], "note_on_the_runs": "A run of rough relaxations has up to four, with the time of all and the steps of the longest.", "run_times": ["rough r²SCAN relaxations of a search, in our DFT code, 40 runs (169 atoms): 239 to 785 s each on 8 vCPUs (AMD EPYC).", "rough r²SCAN bands, with their saddles and descents, in our DFT code, 42 runs (169 atoms): 132 to 2,773 s each on 8 vCPUs (AMD EPYC).", "r²SCAN saddle search and single point, in our DFT code, 4 runs (169 atoms): 295 to 332 s each on 8 vCPUs (AMD EPYC).", "single points in HSE06, DD-PBE0, HISS, with the search for lower states, in our DFT code, 6 runs (169 atoms): 41 to 104 s each on one H200.", "HSE06 saddle search and single point, in our DFT code, 3 runs (169 atoms): 28 to 29 s each on one H200.", "r²SCAN relaxation and single point, in our DFT code, 3 runs (169 atoms): 225 to 550 s each on 8 vCPUs (AMD EPYC).", "HSE06 relaxation and single point, in our DFT code, 3 runs (169 atoms): 23 to 28 s each on one H200.", "the whole cell's rough r²SCAN force constants, by finite differences, in our DFT code, 4 runs (169 atoms): 182 to 205 s each on one H200."]}